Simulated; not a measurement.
{"formula": "Lu2Ta2O7Cl2", "space_group": "C2/m", "property": "orbital make-up of the electronic states", "method": {"name": "r²SCAN, with Löwdin's projections of the states", "program": "our DFT code", "known_error": "In our tests on 61 crystals, our DFT code and VASP agreed within 0.05 eV on a centre and 1 point on a share nine times in ten, but another choice of orbitals often changes a share by 10 to 60% of itself, and typically moves a centre by 0.1 eV, or by 0.3 for an early metal's d and 0.7 for a metal's p."}, "notes": ["Our DFT code projects the states on free atoms' orbitals, made orthogonal by Löwdin's method, and our own script averages over energy, so counts and shares are approximate.", "A shell's centre is the mean energy of the middle 80% of its filled states, over all its element's atoms, and its marks are the means around their 10% and 90% points. Its count includes its share of the bonds, so a formally empty shell has one too.", "What a shell has below the lowest energy that is counted, as in the 2s bands of N, O and F, is left out, so its count can be short.", "Energies are from the valence-band top, and states are counted down to −12 eV. A shell may have gaps between its marks, so its centre is a mean and needn't be a level. Weight in a distant band can pull a mark far out, and the centre too.", "The shares of the highest filled and the lowest empty state are means over any states that are degenerate with them. Those within 0.3 eV can differ, since a flatter band nearby can outweigh that state.", "The rest of the states lies in shells that aren't named, such as most elements' outer s, or in no orbital, as between the atoms. Most metals' empty p shells aren't projected on, so their neighbours' counts and shares take in part of that weight.", "The d shell of Lu is wide enough to take in part of the neighbours' states, so its weight in the filled states can be too high.", "r²SCAN puts Lu's filled 4f levels too high, so their centre is too shallow.", "These states are calculated without spin–orbit coupling, which would split Lu 4f and Ta 5d.", "The remaining notes are on the crystal's structure and ground state.", "In a wide-gap oxide of Ti, V, Nb, Ta, Mo or W, the gap in r²SCAN is typically 0 to 15% below the measured edge of absorption, by our tests."], "values": {"filled_shells": {"Lu 5d": {"electrons_per_atom": 1.2, "centre_eV": -2.55, "lower_mark_eV": -4.5, "upper_mark_eV": -0.8}, "Lu 4f": {"electrons_per_atom": 14.0, "centre_eV": -2.35, "lower_mark_eV": -2.6, "upper_mark_eV": -2.0}, "Ta 5d": {"electrons_per_atom": 2.3, "centre_eV": -4.02, "lower_mark_eV": -5.4, "upper_mark_eV": -1.8}, "O 2p": {"electrons_per_atom": 4.9, "centre_eV": -2.46, "lower_mark_eV": -4.9, "upper_mark_eV": -0.6}, "Cl 3p": {"electrons_per_atom": 5.4, "centre_eV": -1.53, "lower_mark_eV": -3.2, "upper_mark_eV": -0.3}}, "shares_within_0.3_eV_of_the_valence_band_top_percent": {"Cl 3p": 49, "O 2p": 45, "Lu 4f": 2, "Lu 5d": 2, "Ta 5d": 1, "the rest": 1}, "shares_within_0.3_eV_of_the_conduction_band_bottom_percent": {"Ta 5d": 87, "O 2p": 9, "Lu 5d": 1, "the rest": 2}, "shares_of_the_highest_filled_state_percent": {"Cl 3p": 65, "O 2p": 32, "Lu 4f": 2, "Lu 5d": 1, "the rest": 1}, "shares_of_the_lowest_empty_state_percent": {"Ta 5d": 93, "O 2p": 5, "Lu 5d": 1, "the rest": 1}}, "structure": {"cell": {"a": 15.194, "b": 3.85, "c": 6.752, "beta": 114.56}, "sites": [["Lu", "4i", 0.3013, 0, 0.341], ["Ta", "4i", 0.0354, 0, 0.3046], ["O", "2a", 0, 0, 0], ["O", "4i", 0.0834, 0, 0.6611], ["O", "4i", 0.1811, 0, 0.4443], ["O", "4i", 0.4459, 0, 0.6457], ["Cl", "4i", 0.3184, 0, 0.9353]], "relaxed_in": "r²SCAN", "starting_structure": "a guess, made by putting other elements into another crystal's structure, and relaxing or resizing it with learned potentials"}, "ground_state": {"method": "r²SCAN", "program": "our DFT code", "energy_above_hull_meV_per_atom": 27, "magnetic_order": "none"}, "run_times": {"this_property": ["Our DFT code, r²SCAN single point with density of states (13 atoms, 196 k-points, 2,025-point k-mesh for the density of states): 62 s on 16 vCPUs (Intel Xeon)."]}}